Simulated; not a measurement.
{"material": "Fm-3m PbS(110) on C2/m AlWO₄(20-1)", "family": "junctions of semiconductors and insulators", "design": {"substrate": "AlWO4", "film": "PbS", "fit": 1}, "method": "One abrupt interface between two stoichiometric slabs in vacuum, at 0 K, with the film strained to the substrate. Indices are on the axes of each space group's standard setting. Each crystal was relaxed beforehand in r²SCAN+rVV10 in VASP. The learned potential PET-MAD ranked its faces and endings, and with D3 chose the arrangement, and but for magnetic metals and some other magnets set the film's thinning and inner displacements and each slab's far face, which DFT holds as they are. r²SCAN+rVV10 in our DFT code (PAW, 480 eV, dipole correction) relaxed up to 6 Å on each side of the interface, and the same atoms of each slab alone, for up to three pairs of endings. The values are those of the pair with the highest work of separation less the cost of its two cuts, which is the potential's less what the bare slabs gain in DFT. Band edges are those of the unstrained bulk crystals in HSE06, plus any spin–orbit shift, lined up by the atoms' potentials in each slab's middle, and followed to the interface along any field there. The spin–orbit shifts of PbS are HSE06's own, on that build. They're how far the whole zone's edges move, against the mean potential, when the coupling is turned on. The spin–orbit shifts of AlWO₄ are from r²SCAN in VASP.", "check_against_measurements": {"summary": "The valence offsets were compared with published measurements on 103 pairs, whatever face was measured, and the conduction offsets on 40, many of them derived from measured gaps. They were 0.91 and 0.93 eV off (root mean square). Half of the valence offsets were within 0.38 eV, but 19 missed by over 1 eV, and the worst by 3.9 eV. Sorted afterwards, those with a face that is said to be made neutral by a partly filled plane, or with a warning of a field, did no better than predicting no change, and those with a gap of over 6 eV were about 1.2 eV off. The work and the dipole are unchecked. About a fifth of the library was added after this comparison: most of its magnets, ordered alloys and semimetals, every crystal of over 24 atoms, and those with Pr, Nd or a noble gas.", "properties": {"valence offset": {"bar": "missed, with a mean error in a change of 0.92 eV, against a bar of 0.35 and 1.76 for predicting no change", "least_change_taken_as_resolved": "0.95 eV"}, "conduction offset": {"bar": "missed, with a mean error in a change of 0.70 eV, against a bar of 0.35 and 1.42 for predicting no change", "least_change_taken_as_resolved": "0.95 eV"}}}, "known_limit": "Our DFT code often warns that a k-mesh, which is shifted off Γ, lacks the crystal's symmetry. For 107 bulk crystals with that warning, the HSE06 gaps were within 0.1 eV of VASP's. Its effect on the slabs is untested.", "warnings": ["Nothing tests how far the two crystals would react in time, or whether this interface could be grown. Other faces, endings or oxygen contents can give very different values."], "caution": "Some of these results are doubtful; see the notes after them.", "substrate": {"formula": "AlWO4", "space_group": "C2/m", "lattice_lengths_A": [9.084, 5.71, 4.547], "face": "(20-1)", "cells_in_the_ending": 1, "outer_planes_before_relaxing": "O₂, Al₂W₂O₄ at 1.5 Å, O₂ at 2.9 Å", "on_the_relaxed_bare_face": "each element's outermost atom lies at a depth of 0.0 Å for O, 1.4 Å for W and 1.5 Å for Al", "hse06_gap_eV": 2.32, "r2scan_rvv10_gap_without_spin_orbit_coupling_eV": 1.41, "spin_orbit_coupling_included": true, "bare_ionisation_energy_eV": 7.6, "bare_electron_affinity_eV": 5.28}, "film": {"formula": "PbS", "space_group": "Fm-3m", "lattice_lengths_A": [5.944, 5.944, 5.944], "face": "(110)", "cells_in_the_ending": 1, "outer_planes_before_relaxing": "PbS, PbS at 2.1 Å", "on_the_relaxed_bare_face": "each element's outermost atom lies at a depth of 0.0 Å for Pb and 0.1 Å for S", "note": "The lattice lengths are the unstrained crystal's, and the bare levels the strained film's.", "hse06_gap_eV": 0.3, "r2scan_rvv10_gap_without_spin_orbit_coupling_eV": 0.59, "spin_orbit_coupling_included": true, "bare_ionisation_energy_eV": 4.43, "bare_electron_affinity_eV": 4.13}, "fit": "3 cells of PbS(110) on 2 of AlWO₄(20-1), with [001] along [010], in 71.9 Å² and 234 atoms; the film is strained by −0.1% and −4.0% in the plane and +1.0% along its normal", "values": {"valence_offset_eV": 1.9, "conduction_offset_eV": -0.12, "work_of_separation_J_per_m2": 0.45, "shortest_distance_across_A": 2.45, "interface_dipole_eV": -1.27, "alignment": "between types I and II, as the two conduction edges are nearly level"}, "standard_errors": {"valence_offset_eV": 0.2, "conduction_offset_eV": 0.2, "interface_dipole_eV": 0.2}, "definitions": {"valence_offset_eV": "The film's valence edge less the substrate's.", "conduction_offset_eV": "The film's conduction edge less the substrate's.", "work_of_separation_J_per_m2": "The energy to part the interface into two relaxed slabs, with the film still strained.", "shortest_distance_across_A": "The shortest distance between an atom of the substrate and one of the film.", "interface_dipole_eV": "How far joining raises the film's levels against the substrate's, from where a common vacuum level puts them.", "standard_errors": "Rough allowances for tied endings, a field in a slab, charge in r²SCAN's bands or a semimetal's gap on the k-mesh. They aren't statistical, and leave out the method's own error."}, "search": ["the learned potential PET-MAD, with D3's dispersion, relaxed 32 placings, and has a work of separation of 0.50 J/m² for this one", "AlWO₄ ends, before relaxing and in one cell of its face, in O₂, Al₂W₂O₄ at 1.5 Å, O₂ at 2.9 Å", "PbS ends, before relaxing and in one cell of its face, in PbS, PbS at 2.1 Å"], "other_endings": [], "bonding": "shortest distance across 2.45 Å (Pb–O, the film's atom first); contacts within 1.17 times their covalent radii and 0.7 Å of both atoms' shortest: Pb–O 1.4 per nm² at 2.45 Å", "structure": {"cell_A": [[5.71, 0.0, 0.0], [0.0, 12.6, 0.0], [0.0, 0.0, 60.48]], "symbols": "O O Al O O W W O O Al O O O O Al O O W W O O Al O O O O Al O O W W O O Al O O O O Al O O W W O O Al O O O O Al O O W W O O Al O O O O Al O O W W O O Al O O O O Al O O W W O O Al O O O O Al O O W W O O Al O O O O Al O O W W O O Al O O O O Al O O W W O O Al O O O O Al O O W W O O Al O O O O Al O O W W O O Al O O O O Al O O W W O O Al O O O O Al O O W W O O Al O O Pb S Pb S Pb S Pb S Pb S Pb S Pb S Pb S Pb S Pb S Pb S Pb S Pb S Pb S Pb S Pb S Pb S Pb S Pb S Pb S Pb S Pb S Pb S Pb S Pb S Pb S Pb S Pb S Pb S Pb S Pb S Pb S Pb S", "substrate_atoms": 168, "positions_from_the_learned_potential_A": [[2.86, 6.33, 7.28], [5.71, 6.24, 7.53], [5.71, 3.15, 8.86], [4.25, 4.3, 8.65], [1.46, 4.3, 8.65], [4.19, 6.26, 8.67], [1.53, 6.26, 8.68], [4.3, 1.93, 8.66], [1.41, 1.94, 8.66], [2.85, 3.08, 9.02], [5.71, 6.3, 10.03], [2.85, 6.25, 10.15], [5.71, 3.16, 10.63], [2.86, 3.11, 10.8], [2.85, 0.03, 11.95], [1.39, 1.23, 12.05], [4.32, 1.22, 12.05], [1.3, 3.13, 12.12], [4.41, 3.13, 12.12], [4.31, 5.04, 12.05], [1.4, 5.04, 12.05], [2.85, 6.24, 12.16], [2.85, 3.15, 13.4], [5.71, 3.11, 13.58], [2.85, 0.01, 13.89], [2.85, 6.27, 14.07], [2.85, 3.17, 15.27], [1.41, 4.39, 15.37], [4.3, 4.39, 15.37], [1.3, 6.29, 15.37], [4.41, 6.29, 15.37], [1.45, 1.89, 15.38], [4.26, 1.89, 15.38], [5.71, 3.11, 15.48], [2.85, 6.3, 16.67], [5.71, 6.27, 16.86], [2.85, 3.16, 17.16], [5.71, 3.13, 17.35], [5.71, 0.02, 18.54], [4.26, 1.24, 18.64], [1.45, 1.24, 18.64], [4.16, 3.14, 18.65], [1.55, 3.14, 18.65], [1.45, 5.04, 18.65], [4.26, 5.04, 18.65], [5.71, 6.26, 18.75], [5.71, 3.15, 19.95], [2.85, 3.12, 20.14], [5.71, 0.01, 20.44], [5.71, 6.28, 20.62], [5.71, 3.17, 21.82], [4.26, 4.39, 21.92], [1.45, 4.39, 21.92], [4.16, 6.29, 21.92], [1.55, 6.29, 21.92], [4.3, 1.89, 21.93], [1.41, 1.89, 21.93], [2.85, 3.11, 22.03], [2.85, 0.01, 23.22], [2.85, 6.27, 23.41], [5.71, 3.17, 23.71], [2.85, 3.13, 23.9], [2.85, 0.04, 25.12], [1.4, 1.25, 25.23], [4.31, 1.25, 25.24], [1.3, 3.15, 25.18], [4.41, 3.15, 25.18], [4.32, 5.05, 25.25], [1.39, 5.05, 25.24], [2.85, 6.26, 25.34], [2.86, 3.17, 26.52], [5.71, 3.12, 26.67], [2.85, 0.04, 27.08], [2.85, 6.29, 27.24], [2.86, 3.21, 28.31], [1.39, 4.36, 28.67], [4.32, 4.35, 28.68], [1.31, 6.33, 28.59], [4.39, 6.33, 28.57], [1.47, 1.97, 28.69], [4.25, 1.98, 28.69], [0.0, 3.12, 28.44], [5.7, 0.01, 29.82], [5.69, 6.33, 30.07], [0.0, 0.03, 7.28], [2.85, 12.54, 7.53], [2.85, 9.45, 8.86], [1.39, 10.6, 8.65], [4.32, 10.61, 8.65], [1.33, 12.56, 8.67], [4.38, 12.56, 8.68], [1.45, 8.23, 8.66], [4.26, 8.24, 8.66], [5.71, 9.38, 9.02], [2.85, 12.6, 10.03], [5.71, 12.55, 10.15], [2.85, 9.46, 10.63], [0.0, 9.41, 10.8], [5.71, 6.33, 11.95], [4.24, 7.53, 12.05], [1.47, 7.52, 12.05], [4.15, 9.43, 12.12], [1.56, 9.43, 12.12], [1.46, 11.34, 12.05], [4.25, 11.34, 12.05], [5.71, 12.54, 12.16], [5.71, 9.45, 13.4], [2.85, 9.41, 13.58], [5.71, 6.31, 13.89], [5.71, 12.57, 14.07], [5.71, 9.47, 15.27], [4.26, 10.69, 15.37], [1.45, 10.69, 15.37], [4.16, 12.59, 15.37], [1.55, 12.59, 15.37], [4.3, 8.19, 15.38], [1.41, 8.19, 15.38], [2.85, 9.41, 15.48], [5.71, 12.6, 16.67], [2.85, 12.57, 16.86], [5.71, 9.46, 17.16], [2.85, 9.43, 17.35], [2.85, 6.32, 18.54], [1.41, 7.54, 18.64], [4.3, 7.54, 18.64], [1.3, 9.44, 18.65], [4.41, 9.44, 18.65], [4.3, 11.34, 18.65], [1.41, 11.34, 18.65], [2.85, 12.56, 18.75], [2.85, 9.45, 19.95], [5.71, 9.42, 20.14], [2.85, 6.31, 20.44], [2.85, 12.58, 20.62], [2.85, 9.47, 21.82], [1.41, 10.69, 21.92], [4.3, 10.69, 21.92], [1.3, 12.59, 21.92], [4.41, 12.59, 21.92], [1.45, 8.19, 21.93], [4.26, 8.19, 21.93], [5.71, 9.41, 22.03], [5.71, 6.31, 23.22], [5.71, 12.57, 23.41], [2.85, 9.47, 23.71], [5.71, 9.43, 23.9], [0.0, 6.34, 25.13], [4.25, 7.54, 25.24], [1.46, 7.55, 25.23], [4.15, 9.45, 25.18], [1.56, 9.45, 25.18], [1.46, 11.35, 25.24], [4.25, 11.36, 25.24], [0.0, 12.56, 25.35], [0.0, 9.47, 26.48], [2.85, 9.42, 26.68], [0.0, 6.33, 27.09], [0.01, 12.59, 27.26], [0.0, 9.52, 28.26], [4.26, 10.65, 28.63], [1.44, 10.66, 28.62], [4.15, 0.01, 28.57], [1.57, 0.01, 28.6], [4.33, 8.29, 28.65], [1.37, 8.28, 28.63], [2.85, 9.43, 28.47], [2.86, 6.37, 29.74], [2.88, 12.49, 30.02], [5.17, 5.16, 53.2], [2.3, 5.15, 53.08], [2.31, 7.25, 51.24], [5.16, 7.25, 51.35], [5.15, 5.15, 48.93], [2.3, 5.15, 48.89], [2.3, 7.25, 46.9], [5.16, 7.25, 46.9], [5.16, 5.15, 44.77], [2.3, 5.15, 44.77], [2.3, 7.25, 42.65], [5.16, 7.25, 42.65], [5.16, 5.15, 40.53], [2.3, 5.15, 40.53], [2.3, 7.25, 38.41], [5.16, 7.25, 38.41], [5.15, 5.13, 36.28], [2.3, 5.22, 36.46], [2.33, 7.28, 33.92], [5.18, 7.3, 33.84], [5.26, 5.1, 32.07], [2.28, 5.03, 32.35], [5.17, 9.36, 53.2], [2.3, 9.35, 53.08], [2.31, 11.45, 51.24], [5.16, 11.45, 51.35], [5.15, 9.35, 48.93], [2.3, 9.35, 48.89], [2.3, 11.45, 46.9], [5.16, 11.45, 46.9], [5.16, 9.35, 44.77], [2.3, 9.35, 44.77], [2.3, 11.45, 42.65], [5.16, 11.45, 42.65], [5.16, 9.35, 40.53], [2.3, 9.35, 40.53], [2.3, 11.45, 38.41], [5.16, 11.45, 38.41], [5.17, 9.35, 36.32], [2.3, 9.35, 36.42], [2.32, 11.4, 33.94], [5.18, 11.35, 33.81], [5.14, 9.31, 31.88], [2.39, 9.36, 31.96], [5.17, 0.96, 53.2], [2.3, 0.95, 53.08], [2.31, 3.05, 51.24], [5.16, 3.05, 51.35], [5.15, 0.95, 48.93], [2.3, 0.95, 48.89], [2.3, 3.05, 46.9], [5.16, 3.05, 46.9], [5.16, 0.95, 44.77], [2.3, 0.95, 44.77], [2.3, 3.05, 42.65], [5.16, 3.05, 42.65], [5.16, 0.95, 40.53], [2.3, 0.95, 40.53], [2.3, 3.05, 38.41], [5.16, 3.05, 38.41], [5.16, 0.97, 36.26], [2.31, 0.9, 36.46], [2.27, 3.08, 34.25], [5.12, 3.05, 34.32], [5.25, 0.94, 32.01], [2.22, 1.1, 32.44]], "relaxed_positions_A": [[2.86, 6.33, 7.28], [5.71, 6.24, 7.53], [5.71, 3.15, 8.86], [4.25, 4.3, 8.65], [1.46, 4.3, 8.65], [4.19, 6.26, 8.67], [1.53, 6.26, 8.68], [4.3, 1.93, 8.66], [1.41, 1.94, 8.66], [2.85, 3.08, 9.02], [5.71, 6.3, 10.03], [2.85, 6.25, 10.15], [5.71, 3.16, 10.63], [2.86, 3.11, 10.8], [2.85, 0.03, 11.95], [1.39, 1.23, 12.05], [4.32, 1.22, 12.05], [1.3, 3.13, 12.12], [4.41, 3.13, 12.12], [4.31, 5.04, 12.05], [1.4, 5.04, 12.05], [2.85, 6.24, 12.16], [2.85, 3.15, 13.4], [5.71, 3.11, 13.58], [2.85, 0.01, 13.89], [2.85, 6.27, 14.07], [2.85, 3.17, 15.27], [1.41, 4.39, 15.37], [4.3, 4.39, 15.37], [1.3, 6.29, 15.37], [4.41, 6.29, 15.37], [1.45, 1.89, 15.38], [4.26, 1.89, 15.38], [5.71, 3.11, 15.48], [2.85, 6.3, 16.67], [5.71, 6.27, 16.86], [2.85, 3.16, 17.16], [5.71, 3.13, 17.35], [5.71, 0.02, 18.54], [4.26, 1.24, 18.64], [1.45, 1.24, 18.64], [4.16, 3.14, 18.65], [1.55, 3.14, 18.65], [1.45, 5.04, 18.65], [4.26, 5.04, 18.65], [5.71, 6.26, 18.75], [5.71, 3.15, 19.95], [2.85, 3.12, 20.14], [5.71, 0.01, 20.44], [5.71, 6.28, 20.62], [5.71, 3.17, 21.82], [4.26, 4.39, 21.92], [1.45, 4.39, 21.92], [4.16, 6.29, 21.92], [1.55, 6.29, 21.92], [4.3, 1.89, 21.93], [1.41, 1.89, 21.93], [2.85, 3.11, 22.03], [2.85, 0.01, 23.22], [2.85, 6.27, 23.41], [5.71, 3.17, 23.71], [2.85, 3.13, 23.9], [2.85, 0.02, 25.13], [1.41, 1.25, 25.23], [4.3, 1.24, 25.23], [1.3, 3.15, 25.19], [4.41, 3.15, 25.18], [4.31, 5.05, 25.24], [1.4, 5.05, 25.24], [2.85, 6.27, 25.34], [2.85, 3.17, 26.51], [5.71, 3.12, 26.68], [2.85, 0.01, 27.08], [2.85, 6.29, 27.24], [2.85, 3.22, 28.32], [1.4, 4.37, 28.65], [4.31, 4.37, 28.66], [1.31, 6.34, 28.59], [4.39, 6.34, 28.57], [1.46, 1.97, 28.68], [4.24, 1.98, 28.69], [0.0, 3.14, 28.45], [5.7, 0.04, 29.81], [5.69, 6.38, 30.08], [0.0, 0.03, 7.28], [2.85, 12.54, 7.53], [2.85, 9.45, 8.86], [1.39, 10.6, 8.65], [4.32, 10.61, 8.65], [1.33, 12.56, 8.67], [4.38, 12.56, 8.68], [1.45, 8.23, 8.66], [4.26, 8.24, 8.66], [5.71, 9.38, 9.02], [2.85, 12.6, 10.03], [5.71, 12.55, 10.15], [2.85, 9.46, 10.63], [0.0, 9.41, 10.8], [5.71, 6.33, 11.95], [4.24, 7.53, 12.05], [1.47, 7.52, 12.05], [4.15, 9.43, 12.12], [1.56, 9.43, 12.12], [1.46, 11.34, 12.05], [4.25, 11.34, 12.05], [5.71, 12.54, 12.16], [5.71, 9.45, 13.4], [2.85, 9.41, 13.58], [5.71, 6.31, 13.89], [5.71, 12.57, 14.07], [5.71, 9.47, 15.27], [4.26, 10.69, 15.37], [1.45, 10.69, 15.37], [4.16, 12.59, 15.37], [1.55, 12.59, 15.37], [4.3, 8.19, 15.38], [1.41, 8.19, 15.38], [2.85, 9.41, 15.48], [5.71, 12.6, 16.67], [2.85, 12.57, 16.86], [5.71, 9.46, 17.16], [2.85, 9.43, 17.35], [2.85, 6.32, 18.54], [1.41, 7.54, 18.64], [4.3, 7.54, 18.64], [1.3, 9.44, 18.65], [4.41, 9.44, 18.65], [4.3, 11.34, 18.65], [1.41, 11.34, 18.65], [2.85, 12.56, 18.75], [2.85, 9.45, 19.95], [5.71, 9.42, 20.14], [2.85, 6.31, 20.44], [2.85, 12.58, 20.62], [2.85, 9.47, 21.82], [1.41, 10.69, 21.92], [4.3, 10.69, 21.92], [1.3, 12.59, 21.92], [4.41, 12.59, 21.92], [1.45, 8.19, 21.93], [4.26, 8.19, 21.93], [5.71, 9.41, 22.03], [5.71, 6.31, 23.22], [5.71, 12.57, 23.41], [2.85, 9.47, 23.71], [5.71, 9.43, 23.9], [-0.0, 6.33, 25.14], [4.26, 7.54, 25.22], [1.45, 7.55, 25.22], [4.15, 9.45, 25.18], [1.56, 9.45, 25.18], [1.45, 11.35, 25.23], [4.26, 11.35, 25.23], [-0.0, 12.56, 25.35], [-0.0, 9.47, 26.46], [2.85, 9.42, 26.69], [0.0, 6.32, 27.08], [0.0, 12.59, 27.25], [-0.01, 9.52, 28.24], [4.28, 10.66, 28.59], [1.42, 10.67, 28.58], [4.15, 0.03, 28.57], [1.57, 0.02, 28.6], [4.32, 8.28, 28.61], [1.37, 8.28, 28.59], [2.84, 9.45, 28.52], [2.86, 6.39, 29.76], [2.88, 12.36, 30.02], [5.18, 5.16, 53.14], [2.32, 5.16, 53.02], [2.32, 7.25, 51.18], [5.18, 7.26, 51.29], [5.17, 5.16, 48.87], [2.32, 5.15, 48.83], [2.32, 7.25, 46.84], [5.17, 7.25, 46.84], [5.17, 5.15, 44.71], [2.32, 5.15, 44.71], [2.32, 7.25, 42.59], [5.17, 7.25, 42.59], [5.17, 5.15, 40.47], [2.32, 5.15, 40.47], [2.32, 7.25, 38.35], [5.17, 7.25, 38.35], [5.17, 5.16, 36.26], [2.32, 5.23, 36.35], [2.35, 7.31, 33.82], [5.2, 7.24, 33.72], [5.23, 5.02, 32.06], [2.29, 4.98, 32.35], [5.18, 9.36, 53.14], [2.32, 9.36, 53.02], [2.32, 11.45, 51.18], [5.18, 11.46, 51.29], [5.17, 9.36, 48.87], [2.32, 9.35, 48.83], [2.32, 11.45, 46.84], [5.17, 11.45, 46.84], [5.17, 9.35, 44.71], [2.32, 9.35, 44.71], [2.32, 11.45, 42.59], [5.17, 11.45, 42.59], [5.17, 9.35, 40.47], [2.32, 9.35, 40.47], [2.32, 11.45, 38.35], [5.17, 11.45, 38.35], [5.19, 9.36, 36.32], [2.31, 9.36, 36.33], [2.36, 11.38, 33.82], [5.21, 11.35, 33.69], [5.19, 9.27, 31.79], [2.44, 9.35, 31.75], [5.18, 0.96, 53.14], [2.32, 0.96, 53.02], [2.32, 3.05, 51.18], [5.18, 3.06, 51.29], [5.17, 0.96, 48.87], [2.32, 0.95, 48.83], [2.32, 3.05, 46.84], [5.17, 3.05, 46.84], [5.17, 0.95, 44.71], [2.32, 0.95, 44.71], [2.32, 3.05, 42.59], [5.17, 3.05, 42.59], [5.17, 0.95, 40.47], [2.32, 0.95, 40.47], [2.32, 3.05, 38.35], [5.17, 3.05, 38.35], [5.18, 0.95, 36.26], [2.32, 0.89, 36.36], [2.3, 3.07, 34.25], [5.15, 3.06, 34.31], [5.25, 1.01, 32.05], [2.28, 1.16, 32.38]], "largest_force_eV_per_A": 0.073}, "notes_on_the_results": {"warnings": ["Alone, the slab of AlWO₄ has states deep in its gap, as a face that isn't fully reconstructed does. Its bare levels, the dipole and the work may therefore be far from a real surface's, and so may the line-up where the crystals hardly bond.", "Spin–orbit coupling may close or invert PbS's gap, so its edges may be out by a few tenths of an eV.", "In r²SCAN's narrower gaps the two crystals' bands overlap, so charge that passes between them may make the offsets too small.", "The comparison with measurements had no search of the whole zone, and took every spin–orbit shift from r²SCAN, so it doesn't test how the edges of PbS are found here."]}, "run_times": ["structure search with the learned potential PET-MAD and D3 (234 atoms): 639 s on 16 vCPUs (AMD EPYC).", "r²SCAN+rVV10 potentials and edges of a bulk crystal in our DFT code, 2 runs (2 to 12 atoms): 5 to 7 s each on 16 vCPUs (AMD EPYC, Intel Xeon).", "HSE06 band edges of a bulk crystal in our DFT code, 2 runs (2 to 12 atoms): 8 to 13 s each on 16 vCPUs (AMD EPYC).", "r²SCAN+rVV10 relaxation of a slab in our DFT code, 3 runs (66 to 234 atoms): 48 to 1,093 s each on 16 vCPUs (AMD EPYC, Intel Xeon).", "r²SCAN+rVV10 single point of a slab in our DFT code, 3 runs (66 to 234 atoms): 42 to 333 s each on 16 vCPUs (AMD EPYC, Intel Xeon).", "HSE06 band edges of AlWO₄, at listed points and over the zone, in our DFT code (12 atoms): 15 s on 16 vCPUs (AMD EPYC).", "HSE06 band edges of PbS, at listed points and over the zone, in our DFT code (2 atoms): 9 s on 16 vCPUs (AMD EPYC).", "HSE06 band edges of PbS over the zone, without and with spin–orbit coupling, each started from r²SCAN, in our DFT code (2 atoms): 54 s on 16 vCPUs (Intel Xeon)."]}